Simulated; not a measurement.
{"formula": "Sr4RhTaO8", "space_group": "Cmmm", "property": "effective masses", "method": {"name": "r²SCAN without spin–orbit coupling or phonons, as the bare bands' conductivity masses, averaged over each edge's carriers at 300 K", "program": "The DFT code and BoltzTraP2 26.3.1", "known_error": "We have no test on the edges of a gap that may lie between d levels, whose masses depend strongly on the functional."}, "notes": ["A carrier's mass is the harmonic mean over directions.", "The distance to the next band is the least at one k-point, among the states within 0.1 eV of the edge.", "Values are capped at 50 mₑ. A heavier mass is only rough, and the interpolation's noise can make it far too light.", "Coordinates of k are in the reciprocal axes of the conventional cell.", "The remaining notes are on the crystal's structure and ground state.", "In our tests on compounds of Rh, Ir, Pd, Pt or Au with oxygen or a halogen, the gap in r²SCAN was typically 30 to 50% narrower than HSE06's, which may itself be too wide."], "caution": "Some of these results are doubtful; see the notes after them.", "structure": {"cell": {"a": 5.574, "b": 12.697, "c": 5.568}, "sites": [["Sr", "4i", 0, 0.3524, 0], ["Sr", "4j", 0, 0.1453, 0.5], ["Rh", "2a", 0, 0, 0], ["Ta", "2c", 0.5, 0, 0.5], ["O", "4i", 0, 0.1642, 0], ["O", "4j", 0, 0.34, 0.5], ["O", "8o", 0.2529, 0, 0.2539]], "relaxed_in": "r²SCAN", "starting_structure": "a guess, made by putting other elements into another crystal's structure, and relaxing or resizing it with learned potentials"}, "values": {"electron_mass_mₑ": 0.47, "electron_masses_by_direction_mₑ": {"along a": 0.32, "along c": 0.32, "along b": "over 50"}, "electron_density_of_states_mass_mₑ": 1.6, "effective_density_of_conduction_states_at_300_K_per_cm3": 5e+19, "conduction_bottom_at": "zone-boundary point k = (0, 1, 0)", "distance_to_the_next_conduction_band_eV": 0.6, "hole_mass_mₑ": 2.0, "hole_masses_by_direction_mₑ": {"along a": 1.4, "along c": 1.4, "along b": 17}, "hole_density_of_states_mass_mₑ": 4.4, "effective_density_of_valence_states_at_300_K_per_cm3": 2.3e+20, "valence_top_at": "zone-boundary point k = (0.5, 0.5, 0.5)", "distance_to_the_next_valence_band_eV": 0.03}, "ground_state": {"method": "r²SCAN", "program": "dft", "energy_above_hull_meV_per_atom": 0, "magnetic_order": "none"}, "notes_on_the_results": {"notes": ["Electrons, whose edge lies at the zone-boundary point k = (0, 1, 0): 0.32 mₑ along a, 0.32 along c and 10000 along b, with a harmonic mean of 0.47. Their density-of-states mass, with all bands and valleys, is 1.59 mₑ. At the edge's own wavevector, the next band lies 0.85 eV higher. Among the states within 0.1 eV of the edge, that vertical distance falls to about 0.60 eV.", "The gap of these bands, 1.93 eV, is well under HSE06's with spin–orbit coupling, 3.51, but HSE06 can overstate the gaps of such compounds, so either may be the nearer."]}, "run_times": {"this_property": ["r²SCAN single point with band energies, 2 runs (14 atoms, 48 k-points): 7 s (bands at 1 k-point) and 15 s (bands at 58 k-points) on 4 vCPUs (AMD EPYC).", "r²SCAN single point with band energies, 5 runs (14 atoms, 48 k-points): from 15 s (bands at 253 k-points) to 22 s (bands at 320 k-points) on 16 vCPUs (AMD EPYC), summing to 91 s.", "BoltzTraP2, band interpolation and Boltzmann transport (14 atoms, 4 bands, 810 irreducible k-points): 26 s on 4 vCPUs (Intel Xeon).", "Together these used 27 vCPU-minutes."]}}